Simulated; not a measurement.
{"series": "Fe clusters on Si(100)-(2×1), with one H on each dimer atom", "what_changes": "the number of atoms", "about": "These values are gathered from the members' own records, and the series may have further members that aren't given here. A pair of members is compared in the methods that have both. The methods disagree on it if two put it in opposite orders, each by more than any stated margin, and it's otherwise too close to tell if one is within that margin. Signs are counted likewise. A percentage is null where the mean size is within the margin. Agreement between methods doesn't show that they're right.", "quantities": [{"quantity": "energy per atom over the bulk metal, in eV", "methods_and_checks": ["Slab DFT in our DFT code, on the lowest flat and heaped clusters that a search with learned potentials and DFT found. Each semilocal method relaxed those, and any hybrid's or VASP's values are single points. A positive binding is a gain. One that breaks or much stretches a bond of the slab counts as reacted, and is used only where no other was found, or where most clusters react. A cluster is heaped if an atom sits on top of others, or stands over 1.2 Å above one and clearly further from the slab, so an upright one counts. Any other is called flat, and can be tilted, puckered or even three-dimensional. Either may be a saddle. This method missed our own marks against measurements. In r²SCAN+rVV10, dimers' binding on metals had a median error of 47% (0.09 eV; always guessing the measured median gives 34%), too strong in 6 of 14, with the right sign in 10 of 11 changes over 0.1 eV. Lone atoms' binding, nearly all on metals, had a median error of 26% (0.53 eV; always guessing the measured median gives 15%), too strong in 21 of 26, with the right sign in 48 of 62 changes over 0.1 eV. Whether the flat cluster of six is the lower gave the observed wetting in 50 of 59 pairs, and wrongly said 'wets' in 9 and 'does not wet' in 0, while guessing that metals alone are wetted gets 50. No nitride, silica or passivated face was among these. The search can miss a form's lowest cluster, and the slab, its mesh or a sheet's cell can be too small. A search of twice the effort from another seed, on 25 random pairs whose surface mostly stays intact, ended over 0.1 eV lower for 8 of 129 structures and as much higher for 1 (by at most 1.2 eV, or 11% of that one's binding against free atoms). It found 6 forms that the first hadn't, and missed 3. With a denser mesh (and a metal one layer thicker) or a wider sheet, the binding per atom of 12 clusters of four against free atoms moved by at most 0.09 eV (2%). Heaped less flat moved by at most 0.11 eV (10% of its mean size), but for one case whose new search missed the lowest heap, by 2.0 eV."], "members": [{"member": "2 atoms", "note": "The cluster that the energies use lies wholly beneath the slab's top layer, so they say nothing of how the metal binds to this surface or wets it. The surface reacts, and a lower structure may well have been missed.", "r²SCAN+rVV10": 1.55, "PBEsol": 1.23, "rev-vdW-DF2": 1.58}, {"member": "3 atoms", "note": "The surface reacts, and a lower structure may well have been missed.", "r²SCAN+rVV10": 1.58, "PBEsol": 1.19, "rev-vdW-DF2": 1.44}], "agreement": {"margin": 0.04, "all methods": {"on_each_member's_sign": {"agree": 2, "disagree": 0}, "on_each_pair's_order": {"agree": 0, "disagree": 0, "too_close_to_tell": 1}}, "PBEsol against r²SCAN+rVV10": {"on_each_member's_sign": {"agree": 2, "disagree": 0}, "on_each_pair's_order": {"agree": 0, "disagree": 0, "too_close_to_tell": 1}, "mean_difference": -0.355, "mean_absolute_difference_as_percent_of_the_mean_size": 22.7, "mean_absolute_difference_in_changes_between_members_as_percent_of_their_mean_size": null}, "rev-vdW-DF2 against r²SCAN+rVV10": {"on_each_member's_sign": {"agree": 2, "disagree": 0}, "on_each_pair's_order": {"agree": 0, "disagree": 0, "too_close_to_tell": 1}, "mean_difference": -0.055, "mean_absolute_difference_as_percent_of_the_mean_size": 5.4, "mean_absolute_difference_in_changes_between_members_as_percent_of_their_mean_size": null}}}]}